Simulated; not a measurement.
{"film": "amorphous In–Ta oxide (In:Ta = 5:1)", "defect": "an oxygen vacancy", "series": "Oxygen vacancies in amorphous In–Ta oxide (In:Ta = 5:1), from site to site", "method": "Plane-wave PAW DFT in our DFT code, at the one k-point (¼, ¼, ¼) and at the film's own fixed lattice. r²SCAN found the structures, with the middle of a smooth cutoff at 330 eV in the searches and then at 540 eV. HSE06, DD-PBE0 and HISS are single points at those structures, at 510 eV. DD-PBE0 has 1/ε∞ = 0.243 of exact exchange, by the film's calculated ε∞, and HISS is a double range-separated hybrid. An even number of electrons was relaxed without spin, and then tested for a lower magnetic state in r²SCAN, but in the hybrids' single points only at saddles with a narrow gap, and where Ta has about a fifth or more of r²SCAN's highest filled level. \"HSE06, relaxed\" is no single point, but has each structure converged again in HSE06. At each charge DFT relaxed starting structures about the site, and for a full shell that stayed there a learned potential proposed more. The lowest form at the site was taken, which needn't be the lowest in the cell. Where hops were searched, it then settled, step by step, into any lower minimum that it reaches with its electrons kept, either over less than 0.2 eV or, if that minimum is no hop away, by a way no higher than its lowest hop. Values are for the settled form unless they say otherwise. No search was made for single electrons on one or two Ta ions, which r²SCAN may not hold. A vacancy lies at that O site of the perfect film which is left over when all O are matched to those by the least movement, so it can move while trapped electrons stay on some of the same metals. An ionised one often settles at another site, and its main level then includes that move. Annealing, which wasn't done, would let an ionised one find lower sites and the glass close up further about it, and so raise its levels. Where no other start held two electrons, some moved metals or an O by 1 to 3 Å to make room for them, and how fast such a form arises is unknown. A hop moves an O or H by over 1.5 Å to another site, or changes what an H is bonded to. It keeps any trapped electrons at every minimum and saddle on its way, and in r²SCAN has a barrier back of at least 0.15 eV. Its barrier is r²SCAN's highest saddle over the start, with no zero-point energy or correction for images. Where it has several, those within 0.1 eV of that one were tested too, and some lower ones, as where its prefactor is large. Its rate adds the waiting time over any of them that lengthens the wait by a quarter or more in some method. An untested one may still be the slowest. A rate is along that one way, and counts no time in any minimum but the start. A hop's end may fall further. A single hop may be undone, so these aren't the activation energies of diffusion. Climbing-image nudged elastic bands (NEBs) ran towards the likeliest neighbouring minima. A saddle was sought at each hump, and any that converged was relaxed down both sides, until saddles, or NEBs with no hump, joined the two ends, or a few rounds had run. The lowest hops found are given, with each sort of end in turn. Rates are from harmonic transition-state theory with quantum modes and no thermal expansion, times Skodje and Truhlar's tunnelling factor for a parabolic barrier. A prefactor is one saddle's rate divided by exp(−barrier/kT), so it includes the zero-point energy, which the barrier leaves out. Every method's rate has r²SCAN's prefactor, in which any other mode within 15 cm⁻¹ of zero counts as 15. The modes are the whole cell's, at the lower cutoff. Structures and charges are r²SCAN's. A metal counts as bonded to O and to H within 2.65 and 2.45 Å for In and 2.6 and 2.3 Å for Ta. A bond to O is broken or made if it passes that by 0.15 Å on both sides. Coordinates are in Å from the O, the vacant site, the H or the middle of two H.", "film's_making": "The film is modelled by 6 cubic and periodic cells of 160 atoms, with no surface and no hydrogen of their own. They're fully oxidised (In at +3, Ta at +5), so no cation dopes them, and they have no carriers. A learned potential cooled each from a melt, at 30 K/ps from 1,900 to 700 K, at no pressure. Its cations began mixed at random, and cells so small can't show whether they would separate. r²SCAN relaxed the cells to zero pressure, though a cube keeps a shear stress, mostly of 1 to 2 GPa, and aged them: it put a vacancy (neutral, and +2) or a proton at each O, or a hydride beside each metal atom, relaxed, undid that and relaxed again, and kept forms that were over 0.04 eV lower with no O–O or metal–metal bond. A wider search can still find lower ones. A sputtered or ALD film isn't made so, and its structure may differ.", "known_errors": "A random sample of defects was repeated, across some tens of amorphous oxides of In or Sn with various other cations. At the same structures, 55 r²SCAN barriers differed in VASP by 0.04 eV (root mean square; 5% of their mean). Against the RPA at the same structures, 227 barriers differed by 14% of their mean in r²SCAN, 8% in HSE06, 7% in DD-PBE0 and 18% in HISS (root mean squares). On average r²SCAN's were 7% lower, and HISS's 7% higher. The following tests are of the same methods in amorphous In–Ga–Zn oxides, and not in this film. At 34 sites r²SCAN's search was repeated with twice the effort and another seed. Of their 50 lowest barriers, 37 stayed within 0.05 eV. The rest moved by a median of 24%, and three several-fold, mostly as the defect began in another form. At the full cutoff and with opposite finite differences, 12 hops' r²SCAN prefactors moved by 0.08 of a decade (root mean square; 20%), but the harmonic approximation itself wasn't tested. Converged again in cells eight times as large, in r²SCAN at the lower cutoff, 61 barriers moved by 0.10 eV (root mean square; 12% of their mean), and most where the defect rearranges the film widely. Nine more had saddles whose filled level lay over r²SCAN's conduction edge or within 0.3 eV of it, and at least four of those ionised. Even with their electrons kept at the defect, the nine fell by 25% on average (17% in HSE06 at those structures), and two by over 75%. ", "lab_check": "Nothing that this method gives for defects in this film has been checked against measurements. Against six measured amorphous oxides with Sn or Mg, HSE06's gaps were on average 31% too narrow, and HISS's and DD-PBE0's 12 and 15% off (root mean squares). What follows is of the same method in oxides of In, Ga and Zn alone. We found no measured barrier or rate that is known to be this defect's, so these values are unchecked. Models of films' anneals and transistors' drift that were built on like calculations have missed their tests against measurements.", "cell": {"atoms": "In50 Ta10 O100", "side_Å": 12.8, "film's_density_g/cm³": 7.25}, "site": "cell 4, site 72 (In4), an O that was chosen at random, apart from its cell's others", "charges": [{"charge": "+2", "start": {"vacant_O_site_in_the_perfect_film,_which_isn't_the_chosen_one": {"its_metals_(and_how_many_O_each_has)": "Ta at 2.02 Å (6 O), In at 2.07 Å (5 O), In at 2.15 Å (5 O)", "Bader_charge_e": -1.27, "electron's_potential_energy_over_the_mean_at_O_eV": 0.19}}, "search": "24 relaxations at neighbouring places, 78 NEBs and 66 saddles", "hops": [{"hop": "the vacancy moves", "saddles_on_the_way": 3, "film's_change": {"furthest_move": "O by 1.59 Å", "move_over_0.5_Å": "12 O, 3 In and 2 Ta", "bonds_broken": "11 In–O and 2 Ta–O", "bonds_made": "10 In–O and 2 Ta–O"}, "saddle": {"its_unstable_mode_moves_most": "O", "moving_O's_metals": "Ta at 1.96 Å (7 O), In at 2.11 Å (5 O)", "atoms_within_3.5_Å_of_the_moving_O_xyz": "O 0.00 0.00 0.00; Ta 0.78 1.38 1.15; In -1.93 -0.67 -0.53; O 2.25 1.38 -0.07; O 0.71 0.17 2.58; O -0.23 2.58 -0.72; In 1.60 1.08 -1.98; O -1.33 -0.34 -2.57; In 2.30 -2.16 -0.11; O -1.52 1.68 2.27; In -1.33 -0.37 2.91; O -2.63 -1.26 1.48; O -3.01 1.18 -0.49; O 0.83 -2.93 -1.30", "imaginary_wavenumber_cm⁻¹": 57}, "end": {"metals_about_the_emptied_site": "In2Ta"}, "end_over_the_start_eV": {"r²SCAN": 0.49, "HSE06": 0.67, "DD-PBE0": 0.67, "HISS": 0.81, "HSE06, relaxed": 0.69}, "barrier_eV": {"r²SCAN": 0.71, "HSE06": 0.89, "DD-PBE0": 0.88, "HISS": 1.04, "HSE06, relaxed": 0.9}, "barrier's_range_across_methods": {"eV": 0.32, "percent_of_their_mean": 37}, "zero-point_change_eV": -0.04, "rates": {"100 °C": {"prefactor_THz": 9.6, "log10_of_the_rate_per_second": {"r²SCAN": 3.4, "HSE06": 1.0, "DD-PBE0": 1.2, "HISS": -1.0, "HSE06, relaxed": 0.8}, "range_in_decades": 4.4}, "250 °C": {"prefactor_THz": 7.6, "log10_of_the_rate_per_second": {"r²SCAN": 6.0, "HSE06": 4.4, "DD-PBE0": 4.4, "HISS": 2.9, "HSE06, relaxed": 4.2}, "range_in_decades": 3.1}, "400 °C": {"prefactor_THz": 6.8, "log10_of_the_rate_per_second": {"r²SCAN": 7.5, "HSE06": 6.2, "DD-PBE0": 6.3, "HISS": 5.1, "HSE06, relaxed": 6.1}, "range_in_decades": 2.4}}}, {"hop": "the vacancy moves", "saddles_on_the_way": 2, "at_the_highest": "a rearrangement on the way", "film's_change": {"furthest_move": "O by 2.77 Å", "move_over_0.5_Å": "8 O", "bonds_broken": "9 In–O and 2 Ta–O", "bonds_made": "6 In–O and 2 Ta–O"}, "saddle": {"its_unstable_mode_moves_most": "O", "moving_O's_metals": "In at 2.04 Å (5 O), In at 2.08 Å (5 O), In at 2.25 Å (6 O)", "atoms_within_3.5_Å_of_the_moving_O_xyz": "O 0.00 0.00 0.00; In 1.69 0.01 -1.14; In -0.37 -1.52 1.38; In -1.37 1.77 0.24; O -1.95 -0.09 1.80; O 0.50 2.58 0.62; O -2.48 0.58 -1.19; O 0.51 -2.84 -0.13; In -1.10 -0.51 -2.65; In 1.53 1.45 2.03; O 2.97 0.50 0.59; O 0.92 -1.21 -2.71; In -3.17 -0.87 0.15; O 2.00 1.84 -1.93; O -2.10 -2.60 0.67", "imaginary_wavenumber_cm⁻¹": 90}, "end": {"metals_about_the_emptied_site": "In4"}, "end_over_the_start_eV": {"r²SCAN": 0.42, "HSE06": 0.44, "DD-PBE0": 0.44, "HISS": 0.45, "HSE06, relaxed": 0.44}, "barrier_eV": {"r²SCAN": 1.05, "HSE06": 1.1, "DD-PBE0": 1.09, "HISS": 1.18, "HSE06, relaxed": 1.11}, "barrier's_range_across_methods": {"eV": 0.13, "percent_of_their_mean": 11}, "zero-point_change_eV": 0.01, "other_saddles_that_slow_it": [{"over_r²SCAN's_highest_eV": {"r²SCAN": -0.01, "HSE06": 0.04, "DD-PBE0": 0.04, "HISS": 0.11}, "imaginary_wavenumber_cm⁻¹": 85, "zero-point_change_eV": 0.0, "prefactor_THz": {"100 °C": 26.0, "250 °C": 27.0, "400 °C": 27.0}}], "rates": {"100 °C": {"prefactor_THz": 5.3, "log10_of_the_rate_per_second": {"r²SCAN": -1.6, "HSE06": -2.3, "DD-PBE0": -2.3, "HISS": -4.0, "HSE06, relaxed": -2.5}, "range_in_decades": 2.4}, "250 °C": {"prefactor_THz": 5.8, "log10_of_the_rate_per_second": {"r²SCAN": 2.5, "HSE06": 2.0, "DD-PBE0": 2.0, "HISS": 0.9, "HSE06, relaxed": 1.9}, "range_in_decades": 1.6}, "400 °C": {"prefactor_THz": 6.0, "log10_of_the_rate_per_second": {"r²SCAN": 4.8, "HSE06": 4.4, "DD-PBE0": 4.4, "HISS": 3.6, "HSE06, relaxed": 4.3}, "range_in_decades": 1.2}}, "notes": ["Its rates count the other saddle given too, while the barrier and the prefactor beside them are those of r²SCAN's highest alone. A height over it is from single points at both saddles, as the search left them, with spin tested only at a narrow gap. Relaxed HSE06 takes HSE06's."]}, {"hop": "the vacancy moves", "saddles_on_the_way": 2, "film's_change": {"furthest_move": "O by 2.71 Å", "move_over_0.5_Å": "11 O and 1 Ta", "bonds_broken": "11 In–O and 2 Ta–O", "bonds_made": "11 In–O and 2 Ta–O"}, "saddle": {"its_unstable_mode_moves_most": "O", "moving_O's_metals": "Ta at 1.93 Å (5 O), In at 2.24 Å (5 O), In at 2.30 Å (5 O), In at 2.56 Å (6 O)", "atoms_within_3.5_Å_of_the_moving_O_xyz": "O 0.00 0.00 0.00; Ta 0.87 -0.76 -1.54; In -1.11 1.94 -0.10; In -1.06 -0.98 1.80; In 1.95 0.26 1.64; O 0.63 1.12 -2.26; O -2.07 0.84 1.36; O 0.94 -1.85 1.74; O 0.53 -2.61 -1.17; O 2.67 -0.54 -1.20; O -2.34 -2.00 0.52; O 0.94 1.88 2.39; O 2.50 2.08 0.22; In -3.07 -0.94 -1.11; O 0.29 3.44 -0.51; O 0.18 -1.09 -3.31", "imaginary_wavenumber_cm⁻¹": 72}, "end": {"metals_about_the_emptied_site": "In2Ta"}, "end_over_the_start_eV": {"r²SCAN": 0.37, "HSE06": 0.64, "DD-PBE0": 0.62, "HISS": 0.87, "HSE06, relaxed": 0.64}, "barrier_eV": {"r²SCAN": 1.15, "HSE06": 1.34, "DD-PBE0": 1.33, "HISS": 1.58, "HSE06, relaxed": 1.34}, "barrier's_range_across_methods": {"eV": 0.42, "percent_of_their_mean": 32}, "zero-point_change_eV": -0.04, "other_saddles_that_slow_it": [{"over_r²SCAN's_highest_eV": {"r²SCAN": -0.1, "HSE06": -0.2, "DD-PBE0": -0.2, "HISS": -0.29}, "imaginary_wavenumber_cm⁻¹": 85, "zero-point_change_eV": 0.0, "prefactor_THz": {"100 °C": 26.0, "250 °C": 27.0, "400 °C": 27.0}}], "rates": {"100 °C": {"prefactor_THz": 56.0, "log10_of_the_rate_per_second": {"r²SCAN": -1.8, "HSE06": -4.4, "DD-PBE0": -4.2, "HISS": -7.5, "HSE06, relaxed": -4.4}, "range_in_decades": 5.7}, "250 °C": {"prefactor_THz": 50.0, "log10_of_the_rate_per_second": {"r²SCAN": 2.5, "HSE06": 0.8, "DD-PBE0": 0.9, "HISS": -1.5, "HSE06, relaxed": 0.7}, "range_in_decades": 4.0}, "400 °C": {"prefactor_THz": 48.0, "log10_of_the_rate_per_second": {"r²SCAN": 5.0, "HSE06": 3.6, "DD-PBE0": 3.7, "HISS": 1.9, "HSE06, relaxed": 3.6}, "range_in_decades": 3.1}}, "notes": ["Its rates count the other saddle given too, while the barrier and the prefactor beside them are those of r²SCAN's highest alone. A height over it is from single points at both saddles, as the search left them, with spin tested only at a narrow gap. Relaxed HSE06 takes HSE06's."]}]}, {"charge": "0", "start": {"vacant_O_site_in_the_perfect_film": {"its_metals_(and_how_many_O_each_has)": "In at 2.15 Å (5 O), In at 2.17 Å (6 O), In at 2.27 Å (5 O), In at 2.51 Å (6 O)", "Bader_charge_e": -1.27, "electron's_potential_energy_over_the_mean_at_O_eV": 0.07}, "trapped_electrons": {"of_the_highest_filled_level": "In with 4 O has 22% (and gains 0.61 e), In with 5 O has 16% (and gains 0.48 e)", "closest_of_those_metals": "In–In at 2.96 Å, against 3.60 in the perfect film"}}, "search": "14 relaxations at neighbouring places, 16 NEBs and 15 saddles", "ionising": "It can give electrons to the conduction band. In r²SCAN the lowest such way found has its top 0.63 eV over the start. That is only an upper bound, and has no rate, since the band lies well over its true edge at this k-point. That way is lower than any hop that was found at this charge, so in r²SCAN it would probably ionise first.", "hops": [{"hop": "the vacancy moves", "saddles_on_the_way": 1, "film's_change": {"furthest_move": "O by 3.66 Å", "move_over_0.5_Å": "2 O", "bonds_broken": "2 In–O", "bonds_made": "4 In–O"}, "saddle": {"its_unstable_mode_moves_most": "O", "moving_O's_metals": "In at 2.09 Å (5 O), In at 2.10 Å (5 O), In at 2.23 Å (6 O)", "atoms_within_3.5_Å_of_the_moving_O_xyz": "O 0.00 0.00 0.00; In 1.94 0.53 0.58; In -0.85 0.94 -1.68; In 0.37 -2.17 -0.33; O 0.09 -0.99 -2.41; O -0.32 1.74 1.99; O 2.41 -1.21 -0.62; O 1.69 -0.67 2.32; In -1.67 -1.37 2.02; O -2.16 2.02 -0.40; Ta -2.02 2.12 1.52; O -2.89 0.41 1.90", "imaginary_wavenumber_cm⁻¹": 61}, "end": {"trapped_electrons": {"of_the_highest_filled_level": "In with 5 O has 22% (and gains 0.60 e), In with 5 O has 18% (and gains 0.50 e)", "closest_of_those_metals": "In–In at 2.90 Å, against 3.56 in the perfect film"}, "metals_about_the_emptied_site": "In3"}, "end_over_the_start_eV": {"r²SCAN": -0.13, "HSE06": -0.15, "DD-PBE0": -0.15, "HISS": -0.14, "HSE06, relaxed": -0.14}, "barrier_eV": {"r²SCAN": 1.59, "HSE06": 1.68, "DD-PBE0": 1.72, "HISS": 1.96, "HSE06, relaxed": 1.7}, "barrier's_range_across_methods": {"eV": 0.37, "percent_of_their_mean": 22}, "zero-point_change_eV": -0.03, "rates": {"100 °C": {"prefactor_THz": 210.0, "log10_of_the_rate_per_second": {"DD-PBE0": -8.9, "HISS": -12.1}, "range_in_decades": 3.3}, "250 °C": {"prefactor_THz": 200.0, "log10_of_the_rate_per_second": {"DD-PBE0": -2.2, "HISS": -4.6}, "range_in_decades": 2.3}, "400 °C": {"prefactor_THz": 190.0, "log10_of_the_rate_per_second": {"DD-PBE0": 1.4, "HISS": -0.4}, "range_in_decades": 1.8}}, "notes": ["At the saddle, in r²SCAN, HSE06 and relaxed HSE06, the highest filled level lies over the conduction edge or within 0.3 eV of it, so in a larger cell the band may take its electrons."]}], "notes": ["The search went on past any minimum in which its electrons stayed on the same two metals, or in the same lone pair of a Sn, Sb or Ge, and counted that as its own site."]}], "note_on_the_runs": "A run of rough relaxations has up to four, with the time of all and the steps of the longest.", "run_times": ["rough r²SCAN relaxations of a search, in our DFT code, 15 runs (159 atoms): 172 to 1,377 s each on 4 vCPUs (AMD EPYC, AMD EPYC 9755, Intel Xeon).", "rough r²SCAN bands, with their saddles and descents, in our DFT code, 94 runs (159 atoms): 212 to 3,899 s each on 4 vCPUs (AMD EPYC, AMD EPYC 9755, Intel Xeon).", "r²SCAN saddle search and single point, in our DFT code, 5 runs (159 atoms): 359 to 583 s each on 8 vCPUs (AMD EPYC).", "single points in HSE06, DD-PBE0, HISS, with the search for lower states, in our DFT code, 8 runs (159 atoms): 43 to 150 s each on one H100.", "HSE06 saddle search and single point, in our DFT code, 4 runs (159 atoms): 33 to 51 s each on one H100.", "r²SCAN relaxation and single point, in our DFT code, 4 runs (159 atoms): 307 to 390 s each on 8 vCPUs (AMD EPYC, Intel Xeon 6975P-C).", "HSE06 relaxation and single point, in our DFT code, 4 runs (159 atoms): 23 to 31 s each on one H100.", "the whole cell's rough r²SCAN force constants, by finite differences, in our DFT code, 7 runs (159 atoms): 170 to 204 s each on one H100.", "single points in r²SCAN, HSE06, DD-PBE0, HISS, with the search for lower states, in our DFT code, 3 runs (159 atoms): 49 to 65 s each on one H100."]}